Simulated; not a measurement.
{"formula": "Fr4Ca3H10", "space_group": "I4/mmm", "property": "band gap", "method": {"name": "HSE06, without phonons or spin–orbit coupling, but for the values that name the coupling", "program": "dft", "known_error": "In our tests on 150 semiconductors to which it gave 1 to 4 eV, HSE06 missed the measured gap by 0.3 eV on average, and was up to about 1 eV too narrow in ionic ones."}, "notes": ["The change that spin–orbit coupling makes to the gap is from HSE06 made self-consistent with it.", "In our tests on 16 gaps under 4 eV, HSE06 with the coupling was 0.2 eV narrower than measured on average, and it can be 1 eV narrower in an ionic crystal.", "Coordinates of k are in the reciprocal axes of the conventional cell.", "The remaining notes are on the crystal's structure and ground state.", "Nearly all the compounds of Fr from which the hull is built are copies of like elements' compounds, so a missing competing phase is likelier than usual."], "structure": {"cell": {"a": 4.639, "c": 34.432}, "sites": [["Fr", "4e", 0, 0, 0.2962], ["Fr", "4e", 0, 0, 0.4324], ["Ca", "2a", 0, 0, 0], ["Ca", "4e", 0, 0, 0.1352], ["H", "4c", 0, 0.5, 0], ["H", "4e", 0, 0, 0.0674], ["H", "4e", 0, 0, 0.2015], ["H", "8g", 0, 0.5, 0.1358]], "relaxed_in": "r²SCAN", "starting_structure": "a guess, made by putting other elements into another crystal's structure, with its cell estimated from like compounds, by learned potentials and a fit to DFT's volumes"}, "values": {"band_gap_eV": 3.76, "gap_type": "direct", "valence_top_at": "zone-boundary point k = (0.5, 0, 0.5)", "conduction_bottom_at": "zone-boundary point k = (0.5, 0, 0.5)", "least_direct_gap_eV": 3.76, "band_gap_with_spin_orbit_eV": 3.7, "least_direct_gap_with_spin_orbit_eV": 3.7}, "ground_state": {"method": "r²SCAN", "program": "dft", "energy_above_hull_meV_per_atom": 7, "band_gap_eV": 3.18, "band_gap_with_spin_orbit_eV": 3.14, "magnetic_order": "none"}, "run_times": {"this_property": ["HSE06 single point with band energies, 2 runs (17 atoms, 25 k-points): 7 s (bands at 1 k-point) and 8 s (bands at 4 k-points) on 16 vCPUs (AMD EPYC).", "HSE06+SOC single point with band energies (17 atoms, 25 k-points, bands at 1 k-point): 33 min on 32 vCPUs (Intel Xeon).", "Together these used 18 vCPU-hours."]}}